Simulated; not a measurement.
{"formula": "Ba4RuIr2O10", "space_group": "Cmc2_1", "property": "magnetic ground state among collinear orders", "method": {"name": "r²SCAN", "program": "dft", "known_error": "On insulators without a U in our tests, it told rightly whether a magnet has a net moment or is an antiferromagnet in 124 of 135, missed measured ordered moments by 0.4 μB on average, and gave an order to 9 of 22 that really have none. Its competing phases and elements may have used any of our builds. Put on one zero, their energies agreed within 0.13 meV per atom in nine of ten, but about one magnetic run in fifty ended in another state."}, "notes": ["The moments are spins alone, and a site's is that within a sphere whose radius is about 0.4 of its atom's shortest bond. That holds only a third to three quarters of a 4d or 5d ion's spin.", "A label such as Ir1 counts that element's sites, in the structure's order.", "The values with spin–orbit coupling rest on a further run, with no atom moved and the spins started along c. All the others leave it out.", "The ground state's band edges weren't searched for again with spin–orbit coupling, so its gap with that may be too wide. The ground state's two gaps alone don't show whether spin–orbit coupling has inverted the bands.", "With spin–orbit coupling a gap in r²SCAN is usually too narrow, unless the bands are inverted, so it needn't be nearer the real one than the gap without.", "The magnetic orders were compared without spin–orbit coupling, which is strong on Ru, and can change which is lowest."], "caution": "Some of these results are doubtful; see the notes after them.", "structure": {"cell": {"a": 5.793, "b": 13.279, "c": 13.17}, "sites": [["Ba", "4a", 0, 0.0104, 0], ["Ba", "4a", 0, 0.2121, 0.2458], ["Ba", "4a", 0, 0.2849, 0.524], ["Ba", "4a", 0, 0.4918, 0.771], ["Ru", "4a", 0, 0.3749, 0.0347], ["Ir", "4a", 0, 0.1274, 0.736], ["Ir", "4a", 0, 0.2505, 0.8848], ["O", "4a", 0, 0.021, 0.229], ["O", "4a", 0, 0.2145, 0.0353], ["O", "4a", 0, 0.2879, 0.7337], ["O", "4a", 0, 0.4823, 0.5336], ["O", "8b", 0.2321, 0.1388, 0.8517], ["O", "8b", 0.2295, 0.3616, 0.9196], ["O", "8b", 0.2485, 0.1318, 0.6312]], "relaxed_in": "r²SCAN", "starting_structure": "a guess, made by putting other elements into another crystal's structure, and relaxing or resizing it with learned potentials"}, "values": {"magnetic_order": "ferromagnetic", "kind_of_order_is_decided_in_this_method": false, "net_moment_μB_per_formula_unit": 2.0, "magnetisation_T": 0.092, "site_moments_μB": {"Ru": 1.12, "Ir1": -0.06, "Ir2": -0.05, "O1": -0.05, "O4": 0.16, "O6": 0.04, "O7": 0.17}, "with_spin_orbit": {"sizes_of_spin_moments_μB": {"Ru": 1.11, "O": {"from": 0.0, "to": 0.16}}, "net_spin_moment_μB_per_formula_unit": 2.06}, "without_it_on_the_same_k_points": {"sizes_of_spin_moments_μB": {"Ru": 1.12, "O": {"from": 0.0, "to": 0.17}}, "net_spin_moment_μB_per_formula_unit": 2.0}, "list_of_orders": [{"order": "spins opposed in none of the Ru–Ru pairs at 5.79 Å, all at 7.24 Å and all at 7.38 Å", "energy_meV_per_magnetic_atom": -0.6}, {"order": "parallel spins", "energy_meV_per_magnetic_atom": 0}, {"order": "spins opposed in none of the Ru–Ru pairs at 5.79 Å, half at 7.24 Å and 1/4 at 7.38 Å", "energy_meV_per_magnetic_atom": 4.5}, {"order": "spins opposed in none of the Ru–Ru pairs at 5.79 Å, all at 7.24 Å and half at 7.38 Å", "energy_meV_per_magnetic_atom": 9.1}, {"order": "spins opposed in all of the Ru–Ru pairs at 5.79 Å, half at 7.24 Å and half at 7.38 Å", "energy_meV_per_magnetic_atom": 11.1}]}, "ground_state": {"method": "r²SCAN", "program": "dft", "energy_above_hull_meV_per_atom": 0}, "notes_on_the_results": {"notes": ["By their coarse meshes of k-points, the list's energies can be several meV off.", "The magnetic order is undecided, since the lowest states are too close to rank with confidence. One of them has opposed spins and no net moment, and the values are for another.", "No state is clearly lower than this one, of those found from 11 collinear starts. The list's distances and energies, per Ru, are from rougher runs with fewer k-points, on the structure relaxed from parallel spins. With the full k-points, and relaxed only where that promised a gain, the best other state lies 0.6 meV per Ru lower. That is so slight that parallel spins are shown by convention. In the rougher runs, an opposed order at −0.6 meV per Ru has a gap in r²SCAN that is 0.06 eV wider than parallel spins'. The list leaves out further states, from +10.1 up.", "Without a U, the gap in r²SCAN of a compound with moments on an open d shell can be several times too narrow."]}}